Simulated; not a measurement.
{"formula": "SrScCmO4", "space_group": "Cmc2_1", "property": "effective masses", "method": {"name": "r²SCAN without spin–orbit coupling or phonons, as the bare bands' conductivity masses, averaged over each edge's carriers at 300 K", "program": "The DFT code and BoltzTraP2 26.3.1"}, "notes": ["A carrier's mass is the harmonic mean over directions.", "The distance to the next band is the least at one k-point, among the states within 0.1 eV of the edge.", "The moments are held in their order, which a real crystal may have lost at 300 K. Another order, even of nearly the same energy, can halve or double a heavy mass.", "Values are capped at 50 mₑ. A heavier mass is only rough, and the interpolation's noise can make it far too light.", "In reality an actinide's 5f bands are much changed by spin–orbit coupling and by correlation, which are left out, so the figures for any edge that is made of them are only a rough guide.", "The remaining notes are on the crystal's structure and ground state.", "Nearly all the compounds of Cm from which the hull is built are copies of like elements' compounds, so a missing competing phase is likelier than usual.", "The gap in r²SCAN is typically 20 to 30% too narrow, by our tests.", "With spin–orbit coupling a gap in r²SCAN is usually too narrow, so it needn't be nearer the real one than the gap without.", "r²SCAN can choose the wrong magnetic order, or give one to a crystal that really has none."], "caution": "Some of these results are doubtful; see the notes after them.", "structure": {"cell": {"a": 5.642, "b": 12.219, "c": 5.838}, "sites": [["Sr", "4a", 0, 0.1054, 0], ["Sc", "4a", 0, 0.2467, 0.4835], ["Cm", "4a", 0, 0.3937, 0.9764], ["O", "4a", 0, 0.0834, 0.4199], ["O", "4a", 0, 0.4305, 0.5855], ["O", "8b", 0.2417, 0.2763, 0.2254]], "relaxed_in": "r²SCAN", "starting_structure": "a guess, made by putting other elements into another crystal's structure, with its cell estimated from like compounds, by learned potentials and a fit to DFT's volumes"}, "values": {"electron_mass_mₑ": 1.1, "electron_masses_by_direction_mₑ": {"along a": 0.87, "along c": 1.1, "along b": 1.7}, "electron_density_of_states_mass_mₑ": 0.91, "effective_density_of_conduction_states_at_300_K_per_cm3": 2.2e+19, "distance_to_the_next_conduction_band_of_its_spin_eV": 0.03, "hole_mass_mₑ": 11, "hole_masses_by_direction_mₑ": {"along a": 6.1, "along c": 11, "along b": "over 50"}, "hole_density_of_states_mass_mₑ": 7.4, "effective_density_of_valence_states_at_300_K_per_cm3": 5e+20, "distance_to_the_next_valence_band_of_its_spin_eV": 0.0}, "ground_state": {"method": "r²SCAN", "program": "dft", "energy_above_hull_meV_per_atom": 48, "magnetic_order": "antiferromagnetic"}, "notes_on_the_results": {"notes": ["Holes: 6.14 mₑ along a, 11.3 along c and 60 along b, with a harmonic mean of 11.2. Their density-of-states mass, with all bands and valleys, is 7.37 mₑ. At the edge's own wavevector, the next band of its spin lies 0.10 eV lower. Among the states within 0.1 eV of the edge, that vertical distance falls to zero.", "The magnetic cell is twice as large as the crystal's primitive cell. That folds the bands, so the next band can be the same one, brought from another wavevector."], "on_the_method": {"known_error": "We have no test on magnets or on bands as narrow as its holes', whose masses depend strongly on the functional, and whose real carriers often hop as small polarons."}}, "run_times": {"this_property": ["r²SCAN single point with band energies, 7 runs (28 atoms, 100 k-points, spin-polarised): from 2.8 min (bands at 36 k-points) to 9.9 min (bands at 160 k-points) on 16 vCPUs (Intel Xeon), summing to 45 min.", "BoltzTraP2, band interpolation and Boltzmann transport (28 atoms, 40 bands, 190 irreducible k-points): 10 s on 4 vCPUs (AMD EPYC).", "Together these used 12 vCPU-hours."]}}